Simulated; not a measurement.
{"material": "Pnma GeS(100) on P312 SrGeTeO₆(11-22)", "family": "junctions of semiconductors and insulators", "design": {"substrate": "SrGeTeO6", "film": "GeS", "fit": 1}, "method": "One abrupt interface between two stoichiometric slabs in vacuum, at 0 K, with the film strained to the substrate. Indices are on the axes of each space group's standard setting. Each crystal was relaxed beforehand in r²SCAN+rVV10 in VASP. The learned potential PET-MAD ranked its faces and endings, and with D3 chose the arrangement, and but for magnetic metals and some other magnets set the film's thinning and inner displacements and each slab's far face, which DFT holds as they are. r²SCAN+rVV10 in our DFT code (PAW, 480 eV, dipole correction) relaxed up to 6 Å on each side of the interface, and the same atoms of each slab alone, for up to three pairs of endings. The values are those of the pair with the highest work of separation less the cost of its two cuts, which is the potential's less what the bare slabs gain in DFT. Band edges are those of the unstrained bulk crystals in HSE06, plus any spin–orbit shift from r²SCAN in VASP, lined up by the atoms' potentials in each slab's middle, and followed to the interface along any field there.", "check_against_measurements": {"summary": "The valence offsets were compared with published measurements on 103 pairs, whatever face was measured, and the conduction offsets on 40, many of them derived from measured gaps. They were 0.91 and 0.93 eV off (root mean square). Half of the valence offsets were within 0.38 eV, but 19 missed by over 1 eV, and the worst by 3.9 eV. Sorted afterwards, those with a face that is said to be made neutral by a partly filled plane, or with a warning of a field, did no better than predicting no change, and those with a gap of over 6 eV were about 1.2 eV off. The work and the dipole are unchecked. About a fifth of the library was added after this comparison: most of its magnets, ordered alloys and semimetals, every crystal of over 24 atoms, and those with Pr, Nd or a noble gas.", "properties": {"valence offset": {"bar": "missed, with a mean error in a change of 0.92 eV, against a bar of 0.35 and 1.76 for predicting no change", "least_change_taken_as_resolved": "0.95 eV"}, "conduction offset": {"bar": "missed, with a mean error in a change of 0.70 eV, against a bar of 0.35 and 1.42 for predicting no change", "least_change_taken_as_resolved": "0.95 eV"}}}, "warnings": ["Nothing tests how far the two crystals would react in time, or whether this interface could be grown. Other faces, endings or oxygen contents can give very different values."], "caution": "Some of these results are doubtful; see the notes after them.", "substrate": {"formula": "SrGeTeO6", "space_group": "P312", "lattice_lengths_A": [5.067, 5.067, 5.397], "face": "(11-22)", "cells_in_the_ending": 1, "outer_planes_before_relaxing": "O, O₂ at 0.8 Å, SrGeTe at 1.2 Å, O₃ at 1.7 Å (the cut goes through a plane of O₃, and leaves it partly filled, with O)", "on_the_relaxed_bare_face": "each element's outermost atom lies at a depth of 0.0 Å for O, 1.1 Å for Sr, 1.2 Å for Te and 1.3 Å for Ge", "hse06_gap_eV": 5.25, "r2scan_rvv10_gap_without_spin_orbit_coupling_eV": 4.07, "spin_orbit_coupling_included": true, "bare_ionisation_energy_eV": 8.59, "bare_electron_affinity_eV": 3.34}, "film": {"formula": "GeS", "space_group": "Pnma", "lattice_lengths_A": [10.519, 3.602, 4.409], "face": "(100)", "cells_in_the_ending": 1, "outer_planes_before_relaxing": "GeS, GeS at 2.5 Å", "on_the_relaxed_bare_face": "each element's outermost atom lies at a depth of 0.0 Å for Ge and 0.3 Å for S", "note": "The lattice lengths are the unstrained crystal's, and the bare levels the strained film's.", "hse06_gap_eV": 1.69, "r2scan_rvv10_gap_without_spin_orbit_coupling_eV": 1.3, "spin_orbit_coupling_included": true, "bare_ionisation_energy_eV": 5.17, "bare_electron_affinity_eV": 3.48}, "fit": "4 cells of GeS(100) on 1 of SrGeTeO₆(11-22), with [010] along [11-2-3], in 65.0 Å² and 170 atoms; the film is strained by +2.8% and −0.5% in the plane and −0.4% along its normal", "values": {"valence_offset_eV": 3.53, "conduction_offset_eV": -0.02, "work_of_separation_J_per_m2": 0.85, "shortest_distance_across_A": 1.78, "interface_dipole_eV": 0.11, "alignment": "between types I and II, as the two conduction edges are nearly level"}, "standard_errors": {}, "definitions": {"valence_offset_eV": "The film's valence edge less the substrate's.", "conduction_offset_eV": "The film's conduction edge less the substrate's.", "work_of_separation_J_per_m2": "The energy to part the interface into two relaxed slabs, with the film still strained.", "shortest_distance_across_A": "The shortest distance between an atom of the substrate and one of the film.", "interface_dipole_eV": "How far joining raises the film's levels against the substrate's, from where a common vacuum level puts them."}, "search": ["the learned potential PET-MAD, with D3's dispersion, relaxed 32 placings, and has a work of separation of 0.88 J/m² for this one", "SrGeTeO₆ ends, before relaxing and in one cell of its face, in O, O₂ at 0.8 Å, SrGeTe at 1.2 Å, O₃ at 1.7 Å (the cut goes through a plane of O₃, and leaves it partly filled, with O)", "GeS ends, before relaxing and in one cell of its face, in GeS, GeS at 2.5 Å"], "other_endings": [], "bonding": "shortest distance across 1.78 Å (Ge–O, the film's atom first); contacts within 1.17 times their covalent radii and 0.7 Å of both atoms' shortest: Ge–O 4.6 per nm² at 1.78–1.95 Å, S–Sr 1.5 per nm² at 3.24 Å", "structure": {"cell_A": [[7.403, 0.0, 0.0], [0.0, 8.777, 0.0], [0.0, 0.0, 57.6]], "symbols": "O O O Sr Ge Te O O O O O O Sr Ge Te O O O O O O Sr Ge Te O O O O O O Sr Ge Te O O O O O O Sr Ge Te O O O O O O Sr Ge Te O O O O O O Sr Ge Te O O O O O O Sr Ge Te O O O O O O Sr Ge Te O O O O O O Sr Ge Te O O O Ge S S Ge Ge S S Ge Ge S S Ge Ge S S Ge Ge S S Ge Ge S S Ge Ge S S Ge Ge S S Ge Ge S S Ge Ge S S Ge Ge S S Ge Ge S S Ge Ge S S Ge Ge S S Ge Ge S S Ge Ge S S Ge Ge S S Ge Ge S S Ge Ge S S Ge Ge S S Ge", "substrate_atoms": 90, "positions_from_the_learned_potential_A": [[4.41, 4.32, 6.69], [6.33, 6.31, 7.33], [6.32, 2.38, 7.44], [0.63, 4.13, 7.82], [4.76, 2.91, 7.95], [4.67, 5.77, 7.91], [2.88, 2.71, 8.09], [2.76, 6.02, 8.09], [2.39, 8.75, 8.38], [5.09, 4.36, 9.12], [4.69, 1.59, 9.33], [4.62, 7.2, 9.23], [6.62, 0.05, 9.21], [2.75, 7.32, 9.54], [2.79, 1.43, 9.57], [0.9, 7.08, 9.9], [0.9, 1.76, 9.9], [0.68, 4.36, 10.22], [3.02, 8.73, 10.79], [2.89, 6.05, 10.94], [2.87, 2.72, 11.02], [4.68, 4.37, 11.53], [1.03, 2.92, 11.41], [1.02, 5.85, 11.4], [6.6, 2.76, 11.82], [6.56, 6.04, 11.85], [6.37, 8.76, 12.05], [1.4, 4.38, 12.59], [1.17, 1.68, 12.84], [1.15, 7.11, 12.86], [3.0, 8.78, 13.26], [6.7, 7.31, 13.26], [6.7, 1.46, 13.26], [4.85, 7.11, 13.66], [4.84, 1.68, 13.67], [4.6, 4.38, 13.93], [7.07, 8.76, 14.43], [6.83, 6.07, 14.69], [6.82, 2.72, 14.7], [1.27, 4.39, 15.1], [4.97, 2.93, 15.1], [4.97, 5.85, 15.1], [3.12, 2.72, 15.5], [3.1, 6.07, 15.52], [2.87, 8.76, 15.78], [5.34, 4.38, 16.28], [5.1, 1.68, 16.54], [5.09, 7.11, 16.55], [6.94, 8.78, 16.95], [3.24, 7.31, 16.95], [3.24, 1.46, 16.95], [1.38, 7.11, 17.35], [1.37, 1.68, 17.37], [1.13, 4.38, 17.62], [3.6, 8.76, 18.13], [3.37, 6.07, 18.38], [3.35, 2.72, 18.4], [5.2, 4.39, 18.8], [1.5, 2.93, 18.8], [1.5, 5.85, 18.8], [7.05, 2.72, 19.2], [7.04, 6.07, 19.22], [6.8, 8.76, 19.47], [1.85, 4.36, 20.01], [1.64, 1.67, 20.23], [1.61, 7.13, 20.26], [3.47, 0.01, 20.63], [7.16, 7.31, 20.64], [7.16, 1.47, 20.64], [5.31, 7.12, 21.07], [5.28, 1.69, 21.07], [5.05, 4.36, 21.32], [0.14, 8.76, 21.82], [7.32, 6.09, 22.09], [7.3, 2.74, 22.08], [1.68, 4.39, 22.52], [5.45, 2.92, 22.52], [5.45, 5.83, 22.52], [3.56, 2.81, 22.99], [3.53, 6.04, 22.95], [3.2, 0.06, 23.51], [5.84, 4.36, 23.69], [5.57, 1.61, 23.82], [5.49, 7.14, 23.95], [0.03, 0.07, 24.2], [3.62, 7.27, 24.33], [3.67, 1.67, 24.52], [1.95, 6.82, 24.88], [1.59, 2.01, 24.78], [4.16, 7.91, 25.98], [6.68, 1.03, 50.91], [4.83, 8.22, 50.61], [6.68, 1.62, 48.58], [4.83, 3.2, 48.29], [6.68, 8.61, 45.59], [4.83, 1.42, 45.29], [6.69, 3.61, 43.23], [4.84, 2.03, 42.94], [6.68, 0.97, 40.35], [4.83, 8.15, 40.06], [6.68, 1.57, 38.0], [4.82, 3.15, 37.71], [6.68, 8.61, 35.12], [4.83, 1.42, 34.82], [6.69, 3.61, 32.76], [4.84, 2.03, 32.47], [6.77, 0.87, 29.54], [4.79, 8.1, 29.34], [6.66, 1.35, 27.16], [4.79, 3.03, 27.21], [6.68, 5.41, 50.91], [4.83, 3.83, 50.61], [6.68, 6.01, 48.58], [4.83, 7.59, 48.29], [6.68, 4.22, 45.59], [4.83, 5.81, 45.29], [6.69, 8.0, 43.23], [4.84, 6.42, 42.94], [6.68, 5.35, 40.35], [4.83, 3.76, 40.06], [6.68, 5.96, 38.0], [4.82, 7.54, 37.71], [6.68, 4.22, 35.12], [4.83, 5.81, 34.82], [6.69, 8.0, 32.76], [4.84, 6.42, 32.47], [6.7, 5.24, 29.75], [4.86, 3.62, 29.54], [6.6, 5.8, 27.2], [4.74, 6.99, 27.39], [2.98, 1.03, 50.91], [1.13, 8.22, 50.61], [2.98, 1.62, 48.58], [1.13, 3.2, 48.29], [2.98, 8.61, 45.59], [1.13, 1.42, 45.29], [2.98, 3.61, 43.23], [1.14, 2.03, 42.94], [2.98, 0.97, 40.35], [1.13, 8.15, 40.06], [2.97, 1.57, 38.0], [1.12, 3.15, 37.71], [2.98, 8.61, 35.12], [1.13, 1.42, 34.82], [2.98, 3.61, 32.76], [1.14, 2.03, 32.47], [2.84, 0.87, 29.85], [1.12, 8.09, 29.59], [2.87, 1.58, 27.58], [1.11, 2.87, 26.41], [2.98, 5.41, 50.91], [1.13, 3.83, 50.61], [2.98, 6.01, 48.58], [1.13, 7.59, 48.29], [2.98, 4.22, 45.59], [1.13, 5.81, 45.29], [2.98, 8.0, 43.23], [1.14, 6.42, 42.94], [2.98, 5.35, 40.35], [1.13, 3.76, 40.06], [2.97, 5.96, 38.0], [1.12, 7.54, 37.71], [2.98, 4.22, 35.12], [1.13, 5.81, 34.82], [2.98, 8.0, 32.76], [1.14, 6.42, 32.47], [2.87, 5.12, 29.95], [1.04, 3.7, 29.57], [2.96, 5.59, 27.51], [1.49, 7.31, 26.66]], "relaxed_positions_A": [[4.41, 4.32, 6.69], [6.33, 6.31, 7.33], [6.32, 2.38, 7.44], [0.63, 4.13, 7.82], [4.76, 2.91, 7.95], [4.67, 5.77, 7.91], [2.88, 2.71, 8.09], [2.76, 6.02, 8.09], [2.39, 8.75, 8.38], [5.09, 4.36, 9.12], [4.69, 1.59, 9.33], [4.62, 7.2, 9.23], [6.62, 0.05, 9.21], [2.75, 7.32, 9.54], [2.79, 1.43, 9.57], [0.9, 7.08, 9.9], [0.9, 1.76, 9.9], [0.68, 4.36, 10.22], [3.02, 8.73, 10.79], [2.89, 6.05, 10.94], [2.87, 2.72, 11.02], [4.68, 4.37, 11.53], [1.03, 2.92, 11.41], [1.02, 5.85, 11.4], [6.6, 2.76, 11.82], [6.56, 6.04, 11.85], [6.37, 8.76, 12.05], [1.4, 4.38, 12.59], [1.17, 1.68, 12.84], [1.15, 7.11, 12.86], [3.0, 8.78, 13.26], [6.7, 7.31, 13.26], [6.7, 1.46, 13.26], [4.85, 7.11, 13.66], [4.84, 1.68, 13.67], [4.6, 4.38, 13.93], [7.07, 8.76, 14.43], [6.83, 6.07, 14.69], [6.82, 2.72, 14.7], [1.27, 4.39, 15.1], [4.97, 2.93, 15.1], [4.97, 5.85, 15.1], [3.12, 2.72, 15.5], [3.1, 6.07, 15.52], [2.87, 8.76, 15.78], [5.34, 4.38, 16.28], [5.1, 1.68, 16.54], [5.09, 7.11, 16.55], [6.94, 8.78, 16.95], [3.24, 7.31, 16.95], [3.24, 1.46, 16.95], [1.38, 7.11, 17.35], [1.37, 1.68, 17.37], [1.13, 4.38, 17.62], [3.6, 8.76, 18.13], [3.37, 6.07, 18.38], [3.35, 2.72, 18.4], [5.2, 4.39, 18.8], [1.5, 2.93, 18.8], [1.5, 5.85, 18.8], [7.05, 2.72, 19.2], [7.04, 6.07, 19.22], [6.8, 8.76, 19.47], [1.85, 4.37, 20.0], [1.64, 1.66, 20.21], [1.62, 7.13, 20.24], [3.47, 0.01, 20.68], [7.17, 7.31, 20.64], [7.17, 1.47, 20.63], [5.31, 7.11, 21.05], [5.29, 1.69, 21.04], [5.07, 4.37, 21.31], [0.15, 8.76, 21.81], [7.32, 6.09, 22.07], [7.31, 2.74, 22.06], [1.65, 4.39, 22.62], [5.46, 2.92, 22.5], [5.45, 5.83, 22.5], [3.57, 2.81, 22.95], [3.55, 6.03, 22.93], [3.22, 0.07, 23.46], [5.86, 4.37, 23.66], [5.58, 1.63, 23.8], [5.5, 7.15, 23.89], [0.03, 0.09, 24.22], [3.62, 7.28, 24.31], [3.66, 1.68, 24.48], [1.95, 6.86, 24.86], [1.62, 2.07, 24.72], [4.23, 7.93, 25.92], [6.66, 1.03, 50.8], [4.81, 8.22, 50.5], [6.66, 1.62, 48.48], [4.81, 3.2, 48.18], [6.66, 8.61, 45.48], [4.81, 1.42, 45.19], [6.67, 3.62, 43.13], [4.82, 2.03, 42.83], [6.66, 0.97, 40.24], [4.81, 8.15, 39.95], [6.66, 1.57, 37.89], [4.8, 3.15, 37.6], [6.66, 8.61, 35.01], [4.81, 1.42, 34.71], [6.67, 3.62, 32.65], [4.82, 2.03, 32.36], [6.79, 0.86, 29.52], [4.81, 8.08, 29.28], [6.67, 1.36, 27.11], [4.81, 3.02, 27.17], [6.66, 5.42, 50.8], [4.81, 3.83, 50.5], [6.66, 6.01, 48.48], [4.81, 7.59, 48.18], [6.66, 4.22, 45.48], [4.81, 5.81, 45.19], [6.67, 8.0, 43.13], [4.82, 6.42, 42.83], [6.66, 5.36, 40.24], [4.81, 3.76, 39.95], [6.66, 5.96, 37.89], [4.8, 7.54, 37.6], [6.66, 4.22, 35.01], [4.81, 5.81, 34.71], [6.67, 8.0, 32.65], [4.82, 6.42, 32.36], [6.74, 5.21, 29.7], [4.87, 3.59, 29.48], [6.64, 5.79, 27.11], [4.77, 6.99, 27.33], [2.96, 1.03, 50.8], [1.11, 8.22, 50.5], [2.96, 1.62, 48.48], [1.11, 3.2, 48.18], [2.96, 8.61, 45.48], [1.11, 1.42, 45.19], [2.96, 3.62, 43.13], [1.12, 2.03, 42.83], [2.96, 0.97, 40.24], [1.11, 8.15, 39.95], [2.95, 1.57, 37.89], [1.1, 3.15, 37.6], [2.96, 8.61, 35.01], [1.11, 1.42, 34.71], [2.96, 3.62, 32.65], [1.12, 2.03, 32.36], [2.83, 0.85, 29.82], [1.12, 8.04, 29.51], [2.9, 1.54, 27.52], [1.15, 2.88, 26.43], [2.96, 5.42, 50.8], [1.11, 3.83, 50.5], [2.96, 6.01, 48.48], [1.11, 7.59, 48.18], [2.96, 4.22, 45.48], [1.11, 5.81, 45.19], [2.96, 8.0, 43.13], [1.12, 6.42, 42.83], [2.96, 5.36, 40.24], [1.11, 3.76, 39.95], [2.95, 5.96, 37.89], [1.1, 7.54, 37.6], [2.96, 4.22, 35.01], [1.11, 5.81, 34.71], [2.96, 8.0, 32.65], [1.12, 6.42, 32.36], [2.88, 5.08, 29.91], [1.06, 3.64, 29.49], [2.98, 5.59, 27.45], [1.45, 7.3, 26.69]], "largest_force_eV_per_A": 0.036}, "notes_on_the_results": {"warnings": ["SrGeTeO₆'s bare levels, and so the dipole, are those of its partly filled plane, and may be far from a real surface's. So may the line-up, where the crystals hardly bond.", "The crystals have begun to react or mix, and the values include that. These atoms have lost at least half of their shortest bonds to their own crystal, and are bonded to the other: 1 O of SrGeTeO₆ (from Te to Ge)."]}, "run_times": ["structure search with the learned potential PET-MAD and D3 (170 atoms): 419 s on 16 vCPUs (Intel Xeon).", "r²SCAN+rVV10 potentials and edges of a bulk crystal in our DFT code, 2 runs (8 to 9 atoms): 5 to 6 s each on 16 vCPUs (AMD EPYC, Intel Xeon).", "HSE06 band edges of a bulk crystal in our DFT code, 2 runs (8 to 9 atoms): 6 to 10 s each on 16 vCPUs (AMD EPYC).", "r²SCAN+rVV10 relaxation of a slab in our DFT code, 3 runs (80 to 170 atoms): 64 to 515 s each on 16 vCPUs (Intel Xeon).", "r²SCAN+rVV10 single point of a slab in our DFT code (170 atoms): 220 s on 60 vCPUs (Intel Xeon).", "r²SCAN+rVV10 single point of a slab in our DFT code, 2 runs (80 to 90 atoms): 123 to 142 s each on 16 vCPUs (Intel Xeon)."]}